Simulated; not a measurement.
{"material": "I4₁/amd ZrSiO₄(100) on P-3m1 La₂O₃(0001)", "family": "junctions of semiconductors and insulators", "design": {"substrate": "La2O3", "film": "ZrSiO4", "fit": 1}, "method": "One abrupt interface between two stoichiometric slabs in vacuum, at 0 K, with the film strained to the substrate. Indices are on the axes of each space group's standard setting. Each crystal was relaxed beforehand in r²SCAN+rVV10 in VASP. The learned potential PET-MAD ranked its faces and endings, and with D3 chose the arrangement, and but for magnetic metals and some other magnets set the film's thinning and inner displacements and each slab's far face, which DFT holds as they are. r²SCAN+rVV10 in our DFT code (PAW, 480 eV, dipole correction) relaxed up to 6 Å on each side of the interface, and the same atoms of each slab alone, for up to three pairs of endings. The values are those of the pair with the highest work of separation less the cost of its two cuts, which is the potential's less what the bare slabs gain in DFT. Band edges are those of the unstrained bulk crystals in HSE06, plus any spin–orbit shift from r²SCAN in VASP, lined up by the atoms' potentials in each slab's middle, and followed to the interface along any field there.", "check_against_measurements": {"summary": "The valence offsets were compared with published measurements on 103 pairs, whatever face was measured, and the conduction offsets on 40, many of them derived from measured gaps. They were 0.91 and 0.93 eV off (root mean square). Half of the valence offsets were within 0.38 eV, but 19 missed by over 1 eV, and the worst by 3.9 eV. Sorted afterwards, those with a face that is said to be made neutral by a partly filled plane, or with a warning of a field, did no better than predicting no change, and those with a gap of over 6 eV were about 1.2 eV off. The work and the dipole are unchecked. About a fifth of the library was added after this comparison: most of its magnets, ordered alloys and semimetals, every crystal of over 24 atoms, and those with Pr, Nd or a noble gas.", "properties": {"valence offset": {"bar": "missed, with a mean error in a change of 0.92 eV, against a bar of 0.35 and 1.76 for predicting no change", "least_change_taken_as_resolved": "0.95 eV"}, "conduction offset": {"bar": "missed, with a mean error in a change of 0.70 eV, against a bar of 0.35 and 1.42 for predicting no change", "least_change_taken_as_resolved": "0.95 eV"}}}, "warnings": ["Nothing tests how far the two crystals would react in time, or whether this interface could be grown. Other faces, endings or oxygen contents can give very different values."], "caution": "Some of these results are doubtful; see the notes after them.", "substrate": {"formula": "La2O3", "space_group": "P-3m1", "lattice_lengths_A": [3.924, 3.924, 6.077], "face": "(0001)", "cells_in_the_ending": 1, "outer_planes_before_relaxing": "O, La at 0.7 Å, O at 2.1 Å", "on_the_relaxed_bare_face": "each element's outermost atom lies at a depth of 0.0 Å for O and 0.6 Å for La", "hse06_gap_eV": 5.27, "r2scan_rvv10_gap_without_spin_orbit_coupling_eV": 4.18, "spin_orbit_coupling_included": true, "bare_ionisation_energy_eV": 6.37, "bare_electron_affinity_eV": 1.09}, "film": {"formula": "ZrSiO4", "space_group": "I4_1/amd", "lattice_lengths_A": [6.605, 6.605, 5.99], "face": "(100)", "cells_in_the_ending": 1, "outer_planes_before_relaxing": "O₂, Zr₂Si₂O₄ at 1.2 Å, O₂ at 2.4 Å", "on_the_relaxed_bare_face": "each element's outermost atom lies at a depth of 0.0 Å for O, 1.1 Å for Si and 1.2 Å for Zr", "note": "The lattice lengths are the unstrained crystal's, and the bare levels the strained film's.", "hse06_gap_eV": 6.49, "r2scan_rvv10_gap_without_spin_orbit_coupling_eV": 5.27, "spin_orbit_coupling_included": true, "bare_ionisation_energy_eV": 9.02, "bare_electron_affinity_eV": 2.53}, "fit": "2 cells of ZrSiO₄(100) on 6 of La₂O₃(0001), with [010] along [1-100], in 80.0 Å² and 234 atoms; the film is strained by +2.9% and −1.7% in the plane and +0.3% along its normal", "values": {"valence_offset_eV": -1.04, "conduction_offset_eV": 0.18, "work_of_separation_J_per_m2": 1.85, "shortest_distance_across_A": 2.01, "interface_dipole_eV": 1.62, "alignment": "straddling (type I), with the lower conduction edge in La₂O₃ and the higher valence edge in La₂O₃"}, "standard_errors": {}, "definitions": {"valence_offset_eV": "The film's valence edge less the substrate's.", "conduction_offset_eV": "The film's conduction edge less the substrate's.", "work_of_separation_J_per_m2": "The energy to part the interface into two relaxed slabs, with the film still strained.", "shortest_distance_across_A": "The shortest distance between an atom of the substrate and one of the film.", "interface_dipole_eV": "How far joining raises the film's levels against the substrate's, from where a common vacuum level puts them."}, "search": ["the learned potential PET-MAD, with D3's dispersion, relaxed 32 placings, and has a work of separation of 2.05 J/m² for this one", "La₂O₃ ends, before relaxing and in one cell of its face, in O, La at 0.7 Å, O at 2.1 Å", "ZrSiO₄ ends, before relaxing and in one cell of its face, in O₂, Zr₂Si₂O₄ at 1.2 Å, O₂ at 2.4 Å"], "other_endings": [], "bonding": "shortest distance across 2.01 Å (Zr–O, the film's atom first); contacts within 1.17 times their covalent radii and 0.7 Å of both atoms' shortest: Zr–O 5.0 per nm² at 2.01–2.11 Å, O–La 13.7 per nm² at 2.55–3.14 Å", "structure": {"cell_A": [[0.0, 6.797, 0.0], [-11.772, 0.0, 0.0], [0.0, 0.0, 50.4]], "symbols": "O La O La O O La O La O O La O La O O La O La O O La O La O O La O La O O La O La O O La O La O O La O La O O La O La O O La O La O O La O La O O La O La O O La O La O O La O La O O La O La O O La O La O O La O La O O O Zr Zr Si Si O O O O O O O O Zr Zr Si Si O O O O O O O O Zr Zr Si Si O O O O O O O O Zr Zr Si Si O O O O O O O O Zr Zr Si Si O O O O O O O O Zr Zr Si Si O O O O O O O O Zr Zr Si Si O O O O O O O O Zr Zr Si Si O O O O O O O O Zr Zr Si Si O O O O O O O O Zr Zr Si Si O O O O O O O O Zr Zr Si Si O O O O O O O O Zr Zr Si Si O O O O O O", "substrate_atoms": 90, "positions_from_the_learned_potential_A": [[-7.85, 2.26, 6.83], [-5.89, 1.13, 7.46], [-7.85, 0.01, 8.99], [-7.85, 2.26, 10.49], [-5.88, 1.13, 11.16], [-7.85, 2.27, 12.93], [-5.89, 1.13, 13.58], [-7.85, 0.0, 15.07], [-7.85, 2.27, 16.56], [-5.89, 1.13, 17.22], [-7.8, 2.23, 19.01], [-5.9, 1.09, 19.65], [-8.11, 6.32, 21.38], [-7.93, 2.51, 22.97], [-6.06, 1.37, 22.05], [-9.81, 5.66, 6.83], [-7.85, 4.53, 7.46], [-9.81, 3.4, 8.99], [-9.81, 5.66, 10.49], [-7.85, 4.53, 11.16], [-9.81, 5.66, 12.93], [-7.85, 4.53, 13.58], [-9.81, 3.4, 15.07], [-9.81, 5.66, 16.56], [-7.85, 4.53, 17.22], [-9.86, 5.65, 19.07], [-7.83, 4.53, 19.74], [-9.45, 3.1, 21.26], [-10.02, 5.92, 22.61], [-9.95, 3.99, 23.92], [-3.93, 2.26, 6.83], [-1.96, 1.13, 7.46], [-3.92, 0.01, 8.99], [-3.93, 2.26, 10.49], [-1.96, 1.13, 11.16], [-3.92, 2.27, 12.93], [-1.96, 1.13, 13.58], [-3.92, 0.0, 15.07], [-3.92, 2.27, 16.56], [-1.96, 1.13, 17.22], [-3.97, 2.23, 19.06], [-1.96, 1.14, 19.75], [-3.6, 6.48, 21.25], [-4.12, 2.47, 22.65], [-3.71, 0.57, 23.9], [-5.89, 5.66, 6.83], [-3.93, 4.53, 7.46], [-5.88, 3.4, 8.99], [-5.89, 5.66, 10.49], [-3.92, 4.53, 11.16], [-5.89, 5.66, 12.93], [-3.92, 4.53, 13.58], [-5.89, 3.4, 15.07], [-5.89, 5.66, 16.56], [-3.92, 4.53, 17.22], [-5.88, 5.69, 18.97], [-3.93, 4.56, 19.71], [-5.8, 4.09, 21.39], [-5.82, 5.95, 22.82], [-4.08, 4.47, 23.85], [-0.0, 2.26, 6.83], [-9.81, 1.13, 7.46], [-11.77, 0.01, 8.99], [-0.0, 2.26, 10.49], [-9.81, 1.13, 11.16], [-0.0, 2.27, 12.93], [-9.81, 1.13, 13.58], [0.0, 0.0, 15.07], [-0.0, 2.27, 16.56], [-9.81, 1.13, 17.22], [-0.01, 2.28, 18.98], [-9.82, 1.18, 19.7], [-11.61, 0.7, 21.41], [-11.63, 2.56, 22.86], [-9.63, 1.09, 23.82], [-1.96, 5.66, 6.83], [-0.0, 4.53, 7.46], [-1.96, 3.4, 8.99], [-1.96, 5.66, 10.49], [-11.77, 4.53, 11.16], [-1.96, 5.66, 12.93], [-0.0, 4.53, 13.58], [-1.96, 3.4, 15.07], [-1.96, 5.66, 16.56], [-0.0, 4.53, 17.22], [-1.92, 5.66, 19.01], [-0.02, 4.5, 19.65], [-2.32, 3.05, 21.35], [-2.12, 5.76, 22.97], [-0.17, 4.75, 21.98], [-9.31, 0.8, 43.57], [-10.31, 4.2, 43.57], [-6.07, 4.2, 42.35], [-7.66, 0.8, 42.35], [-4.63, 0.8, 42.51], [-9.1, 4.2, 42.51], [-5.75, 6.39, 42.52], [-7.98, 5.41, 42.52], [-5.74, 2.01, 42.52], [-7.98, 2.99, 42.52], [-10.07, 4.2, 41.16], [-9.54, 0.8, 41.16], [-6.52, 4.2, 40.3], [-7.21, 0.8, 40.3], [-9.09, 0.8, 39.09], [-4.64, 4.2, 39.09], [-7.61, 4.2, 39.08], [-6.12, 0.8, 39.08], [-8.65, 2.96, 39.08], [-5.08, 2.04, 39.08], [-8.65, 5.44, 39.08], [-5.08, 6.36, 39.08], [-7.18, 0.8, 37.87], [-6.54, 4.2, 37.86], [-9.49, 0.8, 36.99], [-10.12, 4.2, 36.99], [-6.12, 4.2, 35.77], [-7.6, 0.8, 35.77], [-4.67, 0.8, 35.77], [-9.06, 4.2, 35.77], [-5.71, 6.36, 35.78], [-8.02, 5.45, 35.77], [-5.71, 2.04, 35.77], [-8.01, 2.96, 35.77], [-10.13, 4.2, 34.55], [-9.49, 0.8, 34.55], [-6.54, 4.2, 33.68], [-7.18, 0.8, 33.68], [-9.07, 0.8, 32.46], [-4.66, 4.2, 32.46], [-7.61, 4.2, 32.46], [-6.11, 0.8, 32.46], [-8.66, 2.96, 32.46], [-5.07, 2.05, 32.46], [-8.66, 5.44, 32.46], [-5.07, 6.36, 32.46], [-7.18, 0.8, 31.24], [-6.54, 4.2, 31.24], [-9.49, 0.8, 30.37], [-10.12, 4.2, 30.37], [-6.12, 4.21, 29.17], [-7.61, 0.81, 29.17], [-4.68, 0.81, 29.16], [-9.05, 4.2, 29.16], [-5.72, 6.36, 29.15], [-8.0, 5.44, 29.14], [-5.72, 2.05, 29.15], [-8.0, 2.96, 29.15], [-10.11, 4.19, 27.94], [-9.5, 0.8, 27.93], [-6.52, 4.22, 27.04], [-7.19, 0.84, 27.07], [-9.08, 0.8, 25.84], [-4.66, 4.23, 25.84], [-7.61, 4.22, 25.85], [-6.14, 0.82, 25.85], [-8.59, 2.92, 25.87], [-5.11, 2.08, 25.73], [-8.66, 5.46, 25.87], [-5.12, 6.35, 25.89], [-7.17, 0.71, 24.61], [-6.67, 4.21, 24.52], [-3.42, 0.8, 43.57], [-4.42, 4.2, 43.57], [-0.18, 4.2, 42.35], [-1.77, 0.8, 42.35], [-10.52, 0.8, 42.51], [-3.21, 4.2, 42.51], [-11.63, 6.39, 42.52], [-2.1, 5.41, 42.52], [-11.63, 2.01, 42.52], [-2.1, 2.99, 42.52], [-4.18, 4.2, 41.16], [-3.66, 0.8, 41.16], [-0.64, 4.2, 40.3], [-1.32, 0.8, 40.3], [-3.2, 0.8, 39.09], [-10.53, 4.2, 39.09], [-1.72, 4.2, 39.08], [-0.23, 0.8, 39.08], [-2.76, 2.96, 39.08], [-10.96, 2.04, 39.08], [-2.76, 5.44, 39.08], [-10.96, 6.36, 39.08], [-1.3, 0.8, 37.87], [-0.66, 4.2, 37.86], [-3.6, 0.8, 36.99], [-4.24, 4.2, 36.99], [-0.24, 4.2, 35.77], [-1.72, 0.8, 35.77], [-10.56, 0.8, 35.77], [-3.17, 4.2, 35.77], [-11.6, 6.36, 35.78], [-2.13, 5.45, 35.77], [-11.6, 2.04, 35.77], [-2.13, 2.96, 35.77], [-4.24, 4.2, 34.55], [-3.6, 0.8, 34.55], [-0.66, 4.2, 33.68], [-1.3, 0.8, 33.68], [-3.18, 0.8, 32.46], [-10.55, 4.2, 32.46], [-1.73, 4.2, 32.46], [-0.23, 0.8, 32.46], [-2.77, 2.96, 32.46], [-10.96, 2.05, 32.46], [-2.77, 5.44, 32.46], [-10.96, 6.36, 32.46], [-1.3, 0.8, 31.24], [-0.66, 4.2, 31.24], [-3.6, 0.8, 30.37], [-4.24, 4.2, 30.37], [-0.23, 4.19, 29.18], [-1.72, 0.8, 29.16], [-10.56, 0.8, 29.16], [-3.16, 4.2, 29.16], [-11.61, 6.35, 29.14], [-2.12, 5.44, 29.15], [-11.61, 2.03, 29.14], [-2.12, 2.95, 29.15], [-4.23, 4.2, 27.93], [-3.62, 0.81, 27.93], [-0.65, 4.17, 27.09], [-1.3, 0.76, 27.02], [-3.19, 0.79, 25.84], [-10.54, 4.17, 25.86], [-1.73, 4.16, 25.9], [-0.24, 0.77, 25.81], [-2.8, 2.94, 25.85], [-11.0, 2.04, 25.87], [-2.72, 5.45, 25.88], [-10.96, 6.32, 25.75], [-1.19, 0.81, 24.5], [-0.76, 4.16, 24.61]], "relaxed_positions_A": [[-7.85, 2.26, 6.83], [-5.89, 1.13, 7.46], [-7.85, 0.01, 8.99], [-7.85, 2.26, 10.49], [-5.88, 1.13, 11.16], [-7.85, 2.27, 12.93], [-5.89, 1.13, 13.58], [-7.85, 0.0, 15.07], [-7.85, 2.27, 16.56], [-5.89, 1.13, 17.22], [-7.8, 2.23, 19.03], [-5.9, 1.09, 19.66], [-8.05, 6.27, 21.44], [-7.92, 2.5, 22.97], [-6.08, 1.36, 22.06], [-9.81, 5.66, 6.83], [-7.85, 4.53, 7.46], [-9.81, 3.4, 8.99], [-9.81, 5.66, 10.49], [-7.85, 4.53, 11.16], [-9.81, 5.66, 12.93], [-7.85, 4.53, 13.58], [-9.81, 3.4, 15.07], [-9.81, 5.66, 16.56], [-7.85, 4.53, 17.22], [-9.85, 5.66, 19.12], [-7.82, 4.52, 19.75], [-9.49, 3.09, 21.29], [-10.02, 5.9, 22.6], [-9.94, 4.0, 23.94], [-3.93, 2.26, 6.83], [-1.96, 1.13, 7.46], [-3.92, 0.01, 8.99], [-3.93, 2.26, 10.49], [-1.96, 1.13, 11.16], [-3.92, 2.27, 12.93], [-1.96, 1.13, 13.58], [-3.92, 0.0, 15.07], [-3.92, 2.27, 16.56], [-1.96, 1.13, 17.22], [-3.96, 2.24, 19.09], [-1.95, 1.14, 19.75], [-3.63, 6.49, 21.26], [-4.12, 2.45, 22.62], [-3.71, 0.57, 23.92], [-5.89, 5.66, 6.83], [-3.93, 4.53, 7.46], [-5.88, 3.4, 8.99], [-5.89, 5.66, 10.49], [-3.92, 4.53, 11.16], [-5.89, 5.66, 12.93], [-3.92, 4.53, 13.58], [-5.89, 3.4, 15.07], [-5.89, 5.66, 16.56], [-3.92, 4.53, 17.22], [-5.88, 5.69, 18.98], [-3.93, 4.57, 19.69], [-5.82, 4.05, 21.4], [-5.82, 5.94, 22.81], [-4.07, 4.45, 23.85], [-0.0, 2.26, 6.83], [-9.81, 1.13, 7.46], [-11.77, 0.01, 8.99], [-0.0, 2.26, 10.49], [-9.81, 1.13, 11.16], [0.0, 2.27, 12.93], [-9.81, 1.13, 13.58], [0.0, 0.0, 15.07], [0.0, 2.27, 16.56], [-9.81, 1.13, 17.22], [-0.0, 2.28, 18.99], [-9.83, 1.19, 19.69], [-11.66, 0.66, 21.43], [-11.62, 2.56, 22.85], [-9.63, 1.07, 23.83], [-1.96, 5.66, 6.83], [-0.0, 4.53, 7.46], [-1.96, 3.4, 8.99], [-1.96, 5.66, 10.49], [-11.77, 4.53, 11.16], [-1.96, 5.66, 12.93], [0.0, 4.53, 13.58], [-1.96, 3.4, 15.07], [-1.96, 5.66, 16.56], [0.0, 4.53, 17.22], [-1.92, 5.66, 19.02], [-0.02, 4.5, 19.65], [-2.28, 3.05, 21.39], [-2.1, 5.74, 22.97], [-0.18, 4.74, 22.0], [-9.3, 0.79, 43.59], [-10.3, 4.19, 43.59], [-6.07, 4.19, 42.37], [-7.65, 0.79, 42.37], [-4.63, 0.79, 42.53], [-9.09, 4.19, 42.53], [-5.74, 6.38, 42.55], [-7.98, 5.4, 42.55], [-5.74, 2.0, 42.54], [-7.98, 2.98, 42.55], [-10.07, 4.19, 41.18], [-9.54, 0.79, 41.18], [-6.52, 4.2, 40.32], [-7.2, 0.79, 40.32], [-9.08, 0.8, 39.11], [-4.64, 4.2, 39.11], [-7.6, 4.19, 39.11], [-6.11, 0.8, 39.11], [-8.65, 2.95, 39.1], [-5.07, 2.04, 39.1], [-8.65, 5.44, 39.1], [-5.07, 6.35, 39.1], [-7.18, 0.8, 37.89], [-6.54, 4.2, 37.89], [-9.48, 0.8, 37.02], [-10.12, 4.19, 37.02], [-6.12, 4.2, 35.8], [-7.6, 0.8, 35.8], [-4.67, 0.8, 35.8], [-9.05, 4.2, 35.8], [-5.71, 6.35, 35.8], [-8.01, 5.44, 35.8], [-5.71, 2.04, 35.8], [-8.01, 2.95, 35.79], [-10.12, 4.2, 34.58], [-9.48, 0.8, 34.57], [-6.54, 4.2, 33.7], [-7.18, 0.79, 33.7], [-9.06, 0.8, 32.48], [-4.65, 4.19, 32.48], [-7.61, 4.2, 32.48], [-6.11, 0.8, 32.48], [-8.65, 2.95, 32.48], [-5.07, 2.04, 32.48], [-8.65, 5.44, 32.48], [-5.06, 6.35, 32.48], [-7.18, 0.8, 31.26], [-6.54, 4.2, 31.26], [-9.48, 0.8, 30.39], [-10.12, 4.19, 30.39], [-6.11, 4.2, 29.17], [-7.6, 0.8, 29.17], [-4.67, 0.8, 29.18], [-9.04, 4.19, 29.18], [-5.72, 6.36, 29.17], [-8.0, 5.43, 29.16], [-5.71, 2.04, 29.17], [-7.99, 2.96, 29.17], [-10.11, 4.18, 27.96], [-9.5, 0.79, 27.95], [-6.51, 4.21, 27.06], [-7.18, 0.83, 27.1], [-9.07, 0.79, 25.84], [-4.65, 4.22, 25.84], [-7.61, 4.21, 25.87], [-6.13, 0.8, 25.88], [-8.59, 2.91, 25.9], [-5.11, 2.07, 25.77], [-8.65, 5.45, 25.9], [-5.11, 6.34, 25.91], [-7.17, 0.71, 24.63], [-6.66, 4.2, 24.54], [-3.42, 0.79, 43.59], [-4.42, 4.19, 43.59], [-0.18, 4.19, 42.37], [-1.77, 0.79, 42.37], [-10.51, 0.79, 42.53], [-3.2, 4.19, 42.53], [-11.63, 6.38, 42.55], [-2.09, 5.4, 42.55], [-11.63, 2.0, 42.54], [-2.09, 2.98, 42.55], [-4.18, 4.19, 41.18], [-3.65, 0.79, 41.18], [-0.63, 4.2, 40.32], [-1.32, 0.79, 40.32], [-3.19, 0.8, 39.11], [-10.52, 4.2, 39.11], [-1.72, 4.19, 39.11], [-0.23, 0.8, 39.11], [-2.76, 2.95, 39.1], [-10.96, 2.04, 39.1], [-2.76, 5.44, 39.1], [-10.96, 6.35, 39.1], [-1.29, 0.8, 37.89], [-0.65, 4.2, 37.89], [-3.6, 0.8, 37.02], [-4.23, 4.19, 37.02], [-0.23, 4.2, 35.8], [-1.71, 0.8, 35.8], [-10.55, 0.8, 35.8], [-3.16, 4.2, 35.8], [-11.6, 6.35, 35.8], [-2.12, 5.44, 35.8], [-11.6, 2.04, 35.8], [-2.12, 2.95, 35.79], [-4.24, 4.2, 34.58], [-3.6, 0.8, 34.57], [-0.65, 4.2, 33.7], [-1.29, 0.79, 33.7], [-3.18, 0.8, 32.48], [-10.54, 4.19, 32.48], [-1.72, 4.2, 32.48], [-0.22, 0.8, 32.48], [-2.77, 2.95, 32.48], [-10.95, 2.04, 32.48], [-2.77, 5.44, 32.48], [-10.95, 6.35, 32.48], [-1.29, 0.8, 31.26], [-0.65, 4.2, 31.26], [-3.6, 0.8, 30.39], [-4.23, 4.19, 30.39], [-0.22, 4.19, 29.18], [-1.72, 0.79, 29.16], [-10.56, 0.79, 29.17], [-3.16, 4.19, 29.17], [-11.6, 6.35, 29.17], [-2.12, 5.43, 29.17], [-11.61, 2.03, 29.17], [-2.12, 2.95, 29.17], [-4.22, 4.2, 27.95], [-3.61, 0.8, 27.95], [-0.65, 4.17, 27.11], [-1.29, 0.76, 27.04], [-3.19, 0.79, 25.84], [-10.54, 4.17, 25.86], [-1.73, 4.15, 25.92], [-0.23, 0.77, 25.83], [-2.79, 2.93, 25.88], [-10.99, 2.04, 25.89], [-2.72, 5.44, 25.89], [-10.95, 6.32, 25.78], [-1.19, 0.8, 24.52], [-0.75, 4.16, 24.63]], "largest_force_eV_per_A": 0.071}, "notes_on_the_results": {"warnings": ["The joined cell has rearranged, moving an atom of O in La₂O₃ by 2.2 Å, and another search could end elsewhere."]}, "run_times": ["structure search with the learned potential PET-MAD and D3 (234 atoms): 915 s on 16 vCPUs (AMD EPYC).", "r²SCAN+rVV10 potentials and edges of a bulk crystal in our DFT code, 2 runs (5 to 12 atoms): 5 to 6 s each on 16 vCPUs (AMD EPYC).", "HSE06 band edges of a bulk crystal in our DFT code, 2 runs (5 to 12 atoms): 7 to 9 s each on 16 vCPUs (AMD EPYC).", "r²SCAN+rVV10 relaxation of a slab in our DFT code, 3 runs (90 to 234 atoms): 106 to 2,077 s each on 16 vCPUs (AMD EPYC, Intel Xeon).", "r²SCAN+rVV10 single point of a slab in our DFT code, 3 runs (90 to 234 atoms): 49 to 461 s each on 16 vCPUs (Intel Xeon)."]}